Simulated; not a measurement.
{"formula": "SrYO(BO3)", "space_group": "Pnma", "property": "band gap", "method": {"name": "HSE06, without phonons or spin–orbit coupling, but for the values that name the coupling", "program": "dft"}, "structure": {"cell": {"a": 10.925, "b": 3.643, "c": 9.628}, "sites": [["Sr", "4c", 0.0843, 0.25, 0.1561], ["Y", "4c", 0.1097, 0.25, 0.5828], ["B", "4c", 0.2059, 0.25, 0.8645], ["O", "4c", 0.0019, 0.25, 0.3855], ["O", "4c", 0.0786, 0.25, 0.8605], ["O", "4c", 0.2655, 0.25, 0.9907], ["O", "4c", 0.2701, 0.25, 0.7406]], "relaxed_in": "r²SCAN", "starting_structure": "a guess, made by putting other elements into another crystal's structure, and relaxing or resizing it with learned potentials"}, "values": {"band_gap_eV": 5.9, "gap_type": "direct", "valence_top_at": "Γ", "conduction_bottom_at": "Γ", "least_direct_gap_eV": 5.9, "band_gap_with_spin_orbit_eV": 5.9}, "ground_state": {"method": "r²SCAN", "program": "dft", "energy_above_hull_meV_per_atom": 0, "band_gap_eV": 4.8, "magnetic_order": "none"}, "notes_on_the_results": {"notes": ["Spin–orbit coupling doesn't change the gap in r²SCAN on this structure, and so is taken not to change HSE06's."], "on_the_method": {"known_error": "In our tests on crystals other than halides to which it gave 4 to 6 eV, HSE06 missed 14 measured band gaps by 0.4 eV on average, nearly always too narrow, and 28 edges of absorption by as much, either way."}}, "run_times": {"this_property": ["HSE06 single point with band energies (28 atoms, 12 k-points, bands at 5 k-points): 31 s on 16 vCPUs (AMD EPYC).", "r²SCAN+SOC single point with band energies (28 atoms, 32 k-points, with a search for the band edges over many further k-points): 35 s on 16 vCPUs (AMD EPYC).", "Together these used 18 vCPU-minutes.", "Of these, the runs added for a study of the band edges with spin–orbit coupling (methods run: r²SCAN+SOC) used 9.3 vCPU-minutes.", "A calculation may also rest on runs that weren't added for it."]}}